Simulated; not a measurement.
{"property": "energy of slip along a plane", "host": "W", "host_structure": "bcc", "slip": "slip by 1/2[1 -1 1] on (1 1 0)", "condition": "+2% of biaxial strain", "series": ["The slip by 1/2[1 -1 1] on (1 1 0) in bcc W, by biaxial strain"], "definition": "It's the generalised stacking-fault energy: the excess over the perfect crystal, for each unit of area, as the crystal above a plane slips on that below. Its highest value is the unstable fault energy, and isn't a dislocation's Peierls barrier. On the straight path the atoms and the cell relax only along the normal. Its second half mirrors its first. No atom relaxes along the vector, and the plane keeps its smallest cell, so a lower route may exist. The strain lies in the fault's plane, and the crystal is free along the normal.", "method": "r²SCAN, with plane waves and PAW, in a leaning periodic cell of 10 atoms with no vacuum, and one slip plane in its 22 Å. The learned potential PET-MAD mapped 121 shifts, up to 1.0 Å to either side of the straight path, in the unstrained neutral crystal. It found no route over 4% lower, and r²SCAN's top fell by under 2% when it was shaken and freed sideways. The plane waves faded out smoothly about a cutoff of 330 eV, with Gaussian smearing of 0.2 eV, and energies are taken to zero width. It was relaxed on 16×16×2 (generalised) k-points, and its energy is on 31×31×4 (generalised). The DFT code's search for lower electronic states ran on each final structure, and included magnetic ones. PBEsol, RPBE and LDA repeated the highest points as single points on r²SCAN's structures, at 330, 330 and 330 eV. The structures were scaled by 0.995 for PBEsol, 1.009 for RPBE and 0.989 for LDA, which brings the pure host to that functional's own volume. There is no spin–orbit coupling, and no vibration or temperature. Neighbours are listed out to 3.35 Å, or to 1.22 times the nearest one's distance if that is more.", "known_errors": "The energy of slip hasn't been checked against measurements. Cells half as long again moved six curves' tops by 0.3% on average. A search on a wider grid, with about four times the points, found no lower unbroken path for any of 20 curves drawn at random. The effect of strain or of carriers hasn't been checked against measurements.", "geometry_r2SCAN": {"vector_in_the_printed_cells_ang": [0.933, -2.639, 0.0], "its_length_ang": 2.799, "gap_between_the_atomic_planes_ang": 2.205}, "straight_path": {"highest_energy_mJ_per_m2": {"r2SCAN": 1957, "PBEsol": 1833, "RPBE": 1708, "LDA": 1836}, "agreement": "The methods agree on the sign. They span 249, or 14% of their mean size.", "its_share_of_the_vector": 0.5, "steepest_slope_r2SCAN_GPa": 23.39, "curve_r2SCAN": {"share_of_the_vector": [0.1, 0.2, 0.3, 0.4, 0.5], "energy_mJ_per_m2": [293, 916, 1482, 1840, 1957], "restoring_stress_GPa": [18.96, 22.68, 16.62, 8.38, 0.0], "expansion_along_the_normal_ang": [0.03, 0.1, 0.15, 0.18, 0.18], "shortest_distance_across_the_plane_ang": ["W–W 2.68", "W–W 2.69", "W–W 2.72", "W–W 2.75", "W–W 2.79"]}, "at_the_highest_point_r2SCAN": {"on_the_coarser_mesh_mJ_per_m2": 1981, "nearest_inequivalent_atoms": [{"element": "W", "height_ang": -3.4, "neighbours_ang": "4 W at 2.729, 4 W at 2.799, 4 W at 3.171, 2 W at 3.232", "bader_charge_e": 0.0}, {"element": "W", "height_ang": -1.2, "neighbours_ang": "2 W at 2.729, 2 W at 2.785, 4 W at 2.799, 2 W at 3.172, 2 W at 3.232", "bader_charge_e": 0.0}], "cell_ang": [[2.799, 0.0, 0.0], [-0.933, 2.639, 0.0], [0.467, -1.32, 22.229]], "atoms_ang": ["W 0.933 1.320 1.011", "W 0.000 0.000 3.217", "W 0.933 1.320 5.422", "W 0.000 0.000 7.620", "W 0.933 1.320 9.819", "W -0.467 1.320 12.227", "W 1.400 0.000 14.427", "W -0.467 1.320 16.625", "W 1.400 0.000 18.830", "W -0.467 1.320 21.035"]}}, "perfect_crystal_r2SCAN": {"space_group": "Im-3m (229)", "unstrained_cell_to_which_the_indices_refer": {"a_ang": 3.169, "b_ang": 3.169, "c_ang": 3.169, "alpha": 90.0, "beta": 90.0, "gamma": 90.0}, "bulk_modulus_at_fixed_shape_and_sites_GPa": 319, "stress_xx_yy_zz_GPa_tension_positive": [10.2, 10.4, 0.0], "atoms": [{"element": "W", "neighbours_ang": "4 W at 2.734, 4 W at 2.799, 4 W at 3.176, 2 W at 3.232", "bader_charge_e": 0.0}]}, "run_times": ["r²SCAN relaxation of the perfect crystal, in the DFT code (1 atoms): 11 s on 8 vCPUs (AMD EPYC).", "a search of paths of slip on the learned potential PET-MAD (6 atoms): 26 s on 16 vCPUs (AMD EPYC).", "r²SCAN single points of the perfect crystal, in the DFT code (10 atoms): 80 s on 8 vCPUs (AMD EPYC).", "r²SCAN relaxations and single points along a slip, in the DFT code (10 atoms): 655 s on 16 vCPUs (AMD EPYC).", "r²SCAN relaxations and single points along a slip, in the DFT code, in which at least one calculation stopped for want of memory (10 atoms): 292 s on 16 vCPUs (AMD EPYC).", "PBEsol search for the perfect crystal's volume, in the DFT code (1 atoms): 5 s on 8 vCPUs (AMD EPYC).", "PBEsol single points on r²SCAN's structures, in the DFT code (10 atoms): 65 s on 16 vCPUs (AMD EPYC).", "RPBE search for the perfect crystal's volume, in the DFT code (1 atoms): 5 s on 8 vCPUs (AMD EPYC).", "RPBE single points on r²SCAN's structures, in the DFT code (10 atoms): 82 s on 16 vCPUs (AMD EPYC).", "LDA search for the perfect crystal's volume, in the DFT code (1 atoms): 5 s on 8 vCPUs (AMD EPYC).", "LDA single points on r²SCAN's structures, in the DFT code (10 atoms): 64 s on 16 vCPUs (AMD EPYC)."]}